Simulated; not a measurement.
{"material": "I4/mmm La₂BiO₂(103) on P-4m2 AlInP₂(100) [zincblende (110)]", "family": "metals on semiconductors and insulators", "design": {"substrate": "AlInP2", "film": "La2BiO2", "fit": 1}, "method": "One abrupt interface between two stoichiometric slabs in vacuum, at 0 K, with the film strained to the substrate. Indices are on the axes of each space group's standard setting. Each crystal was relaxed beforehand in r²SCAN+rVV10 in VASP. The learned potential PET-MAD ranked its faces and endings, and with D3 chose the arrangement, and but for magnetic metals and some other magnets set the film's thinning and inner displacements and each slab's far face, which DFT holds as they are. r²SCAN+rVV10 in our DFT code (PAW, 480 eV, dipole correction) relaxed up to 6 Å on each side of the interface, and the same atoms of each slab alone, for up to three pairs of endings. The values are those of the pair with the highest work of separation less the cost of its two cuts, which is the potential's less what the bare slabs gain in DFT. Band edges are those of the unstrained bulk crystals in HSE06, plus any spin–orbit shift from r²SCAN in VASP, lined up by the atoms' potentials in each slab's middle, and followed to the interface along any field there.", "check_against_measurements": {"summary": "The barriers were compared with published measurements on 249 pairs, whatever face was measured and with a pair's two barriers related by its measured gap, and were 0.45 eV off for electrons and 0.53 for holes (root mean square), with the largest misses on wide gaps. Their differences between two substrates under one metal beat predicting none, though for electrons only narrowly without the gaps of over 5 eV, but those between two metals on one substrate didn't: they were 0.44 eV off against 0.38, though 70% of those measured at 0.2 eV or more had the right sign. The works were compared with those of 62 pairs, mostly from liquid drops on ceramics or glass and then raised by 28% (the median by which the solid metals' calculated surface energies exceed their liquids' measured surface tensions), and were 0.76 J/m² too high on average, most of all on nitrides, SiC and diamond, and their differences were worse than predicting none (1.04 against 0.54 J/m²). The dipole is unchecked. Where two metals' barriers were calculated to differ by 0.65 eV or more, the measured difference was typically a third of that, so a ranking of metals is the calculation's, and may not hold in real contacts. The 25 electron barriers that were calculated at 0.6 eV or less, with 1.5 eV or more for holes, were 0.5 eV too low on average. About a fifth of the library was added after this comparison: most of its magnets, ordered alloys and semimetals, every crystal of over 24 atoms, and those with Pr, Nd or a noble gas. Eleven electron barriers with those metals, seven of them Cr's, were then 0.77 eV off, or 0.43 without Cr on BN, which was 2.2 eV too low. Three more were stopped unfinished.", "properties": {"electron barrier": {"bar": "missed, with an error in a change of substrate of 0.63 eV, against a bar of 0.40 and 1.31 for predicting no change", "least_change_taken_as_resolved": "0.65 eV"}, "hole barrier": {"bar": "missed, with an error in a change of substrate of 0.80 eV, against a bar of 0.40 and 1.71 for predicting no change", "least_change_taken_as_resolved": "0.8 eV"}}, "failed": {"a barrier's change between two metals on one substrate": "an error of 0.44 eV, against a bar of 0.40 and 0.38 for predicting no change", "work of separation": "an error in a change of 1.04 J/m², against a bar of 0.45 and 0.54 for predicting no change"}}, "known_limit": "Against measurements of liquid metals on crystals with a gap, this method's works of separation did worse than predicting no change. They are those of ideal, clean faces, and can be many times the measured ones, above all on diamond, SiC and nitrides.", "warnings": ["Under this face, AlInP₂'s ordered cell has planes with unlike shares of In and Al, where a random alloy's are alike. So its bare levels and the values belong to this ordering and ending, and needn't be the alloy's.", "AlInP₂ is a small ordered cell, which stands for a crystal whose mixed atoms are usually disordered. Its gap and band edges may differ from a random one's by a few tenths of an eV.", "Nothing tests how far the two crystals would react in time, or whether this interface could be grown. Other faces, endings or oxygen contents can give very different values."], "substrate": {"formula": "AlInP2", "space_group": "P-4m2", "lattice_lengths_A": [4.0, 4.0, 5.688], "face": "(100)", "cells_in_the_ending": 1, "outer_planes_before_relaxing": "AlP, InP at 2.0 Å", "on_the_relaxed_bare_face": "each element's outermost atom lies at a depth of 0.0 Å for P, 0.7 Å for Al and 2.1 Å for In", "hse06_gap_eV": 2.19, "r2scan_rvv10_gap_without_spin_orbit_coupling_eV": 1.84, "spin_orbit_coupling_included": true, "bare_ionisation_energy_eV": 5.94, "bare_electron_affinity_eV": 3.76}, "film": {"formula": "La2BiO2", "space_group": "I4/mmm", "lattice_lengths_A": [4.058, 4.058, 14.129], "face": "(103)", "cells_in_the_ending": 1, "outer_planes_before_relaxing": "O, La₂Bi at 0.8 Å, O at 1.5 Å", "on_the_relaxed_bare_face": "each element's outermost atom lies at a depth of 0.0 Å for O, 0.7 Å for La and 0.7 Å for Bi", "note": "The lattice lengths are the unstrained crystal's, and the bare levels the strained film's.", "bare_work_function_eV": 3.4}, "fit": "3 cells of La₂BiO₂(103) on 5 of AlInP₂(100), with [31-1] along [02-1], in 113.7 Å² and 160 atoms; the film is strained by +4.1% and −3.7% in the plane and −0.1% along its normal", "values": {"electron_barrier_eV": 1.25, "hole_barrier_eV": 0.93, "work_of_separation_J_per_m2": 1.03, "shortest_distance_across_A": 1.79, "interface_dipole_eV": -1.61}, "standard_errors": {}, "definitions": {"electron_barrier_eV": "The substrate's conduction edge less the Fermi level.", "hole_barrier_eV": "The Fermi level less the substrate's valence edge.", "work_of_separation_J_per_m2": "The energy to part the interface into two relaxed slabs, with the film still strained.", "shortest_distance_across_A": "The shortest distance between an atom of the substrate and one of the film.", "interface_dipole_eV": "How far joining raises the film's levels against the substrate's, from where a common vacuum level puts them."}, "search": ["the learned potential PET-MAD, with D3's dispersion, relaxed 32 placings of 2 pairs of endings, and has a work of separation of 1.03 J/m² for this one", "AlInP₂ ends, before relaxing and in one cell of its face, in AlP, InP at 2.0 Å", "La₂BiO₂ ends, before relaxing and in one cell of its face, in O, La₂Bi at 0.8 Å, O at 1.5 Å", "AlInP₂'s indices are on its ordered cell's axes, and its (100) is the (110) face of its parent zincblende"], "other_endings": ["in the same DFT with AlInP₂ ending in InP, AlP at 2.0 Å, which ranks 0.20 J/m² behind: electron barrier 1.28 eV, hole barrier 0.91 eV, dipole −1.47 eV and work of separation 0.82 J/m², with a bare ionisation energy of 5.78 eV for AlInP₂ and O–In nearest across (its joined cell's furthest atom, of Bi, moved 1.01 Å)"], "bonding": "shortest distance across 1.79 Å (O–Al, the film's atom first); contacts within 1.17 times their covalent radii and 0.7 Å of both atoms' shortest: O–Al 1.8 per nm² at 1.79–1.81 Å, Bi–Al 1.8 per nm² at 2.84–2.95 Å, La–P 5.3 per nm² at 2.88–3.66 Å, Bi–P 0.9 per nm² at 2.98 Å, La–Al 1.8 per nm² at 3.52–3.71 Å", "structure": {"cell_A": [[-7.999, 5.688, 0.0], [-4.0, -11.376, 0.0], [0.0, 0.0, 44.8]], "symbols": "In P Al P In P Al P In P Al P In P Al P In P Al P In P Al P In P Al P In P Al P In P Al P In P Al P In P Al P In P Al P In P Al P In P Al P In P Al P In P Al P In P Al P In P Al P In P Al P In P Al P In P Al P In P Al P In P Al P In P Al P In P Al P O La Bi La O O La Bi La O O La Bi La O O La Bi La O O La Bi La O O La Bi La O O La Bi La O O La Bi La O O La Bi La O O La Bi La O O La Bi La O O La Bi La O", "substrate_atoms": 100, "positions_from_the_learned_potential_A": [[-8.01, -6.11, 7.56], [-6.0, -1.75, 6.98], [-6.0, -2.87, 9.07], [-8.0, -4.16, 9.12], [-8.0, -5.71, 11.16], [-6.0, -1.58, 11.11], [-6.0, -2.84, 13.13], [-8.0, -4.14, 13.13], [-8.0, -5.69, 15.13], [-6.0, -1.55, 15.13], [-6.0, -2.84, 17.13], [-8.0, -4.14, 17.13], [-8.0, -5.69, 19.13], [-6.0, -1.55, 19.13], [-5.98, -2.82, 21.17], [-7.96, -4.13, 21.09], [-8.01, -5.77, 23.01], [-5.99, -1.61, 23.28], [-5.99, -3.26, 25.06], [-8.0, -4.51, 25.13], [-8.01, -0.42, 7.56], [-6.0, 3.94, 6.98], [-6.0, 2.82, 9.07], [-8.0, 1.53, 9.12], [-8.0, -0.02, 11.16], [-6.0, 4.11, 11.11], [-6.0, 2.84, 13.13], [-8.0, 1.55, 13.13], [-8.0, -0.0, 15.13], [-6.0, 4.14, 15.13], [-6.0, 2.84, 17.13], [-8.0, 1.55, 17.13], [-8.0, -0.0, 19.13], [-6.0, 4.14, 19.13], [-6.07, 2.82, 21.09], [-8.03, 1.47, 21.22], [-7.99, -0.05, 23.35], [-6.11, 4.24, 22.96], [-6.06, 3.05, 24.96], [-8.05, 1.71, 25.3], [-4.01, -6.11, 7.56], [-2.0, -1.75, 6.98], [-2.0, -2.87, 9.07], [-4.0, -4.16, 9.12], [-4.0, -5.71, 11.16], [-2.0, -1.58, 11.11], [-2.0, -2.84, 13.13], [-4.0, -4.14, 13.13], [-4.0, -5.69, 15.13], [-2.0, -1.55, 15.13], [-2.0, -2.84, 17.13], [-4.0, -4.14, 17.13], [-4.0, -5.69, 19.13], [-2.0, -1.55, 19.13], [-1.98, -2.84, 21.09], [-3.98, -4.13, 21.12], [-3.89, -5.84, 23.0], [-2.02, -1.39, 23.0], [-2.04, -3.16, 24.46], [-3.88, -4.41, 25.07], [-4.01, -0.42, 7.56], [-6.0, -7.44, 6.98], [-6.0, -8.56, 9.07], [-4.0, 1.53, 9.12], [-4.0, -0.02, 11.16], [-6.0, -7.27, 11.11], [-6.0, -8.53, 13.13], [-4.0, 1.55, 13.13], [-4.0, -0.0, 15.13], [-6.0, -7.24, 15.13], [-6.0, -8.53, 17.13], [-4.0, 1.55, 17.13], [-4.0, -0.0, 19.13], [-6.0, -7.24, 19.13], [-6.03, -8.57, 21.09], [-4.05, 1.54, 21.13], [-4.09, 0.06, 23.2], [-5.96, -7.23, 23.01], [-6.06, -8.39, 25.05], [-4.1, 1.76, 25.03], [-8.01, 5.27, 7.56], [-10.0, -1.75, 6.98], [-10.0, -2.87, 9.07], [-4.0, -9.85, 9.12], [-8.0, 5.67, 11.16], [-10.0, -1.58, 11.11], [-10.0, -2.84, 13.13], [-4.0, -9.83, 13.13], [0.0, 0.0, 15.13], [-10.0, -1.55, 15.13], [-10.0, -2.84, 17.13], [-4.0, -9.83, 17.13], [0.0, 0.0, 19.13], [-10.0, -1.55, 19.13], [-9.96, -2.86, 21.12], [-4.0, -9.79, 21.11], [-4.01, -11.19, 23.22], [-9.92, -1.69, 23.19], [-9.85, -3.04, 25.2], [-4.07, -9.82, 25.35], [-4.7, -3.39, 37.82], [-6.79, -2.62, 37.05], [-8.98, 0.45, 37.13], [-3.19, -1.8, 37.13], [-5.27, -1.03, 36.31], [-7.16, -2.46, 34.77], [-7.97, 2.16, 34.04], [-3.45, -4.13, 34.07], [-5.65, -0.87, 33.93], [-7.76, -0.06, 33.22], [-8.45, 2.37, 31.71], [-2.56, -2.55, 30.95], [-6.18, -3.38, 30.85], [-8.25, 0.14, 30.94], [-2.34, -4.75, 30.17], [-2.98, -2.5, 28.57], [-5.15, -1.46, 28.12], [-8.91, -1.98, 27.71], [-2.54, -4.67, 27.81], [-5.75, -3.16, 26.83], [-3.36, 0.4, 37.82], [-5.46, 1.17, 37.05], [-7.65, 4.24, 37.13], [-5.85, -9.38, 37.13], [-3.93, 2.76, 36.31], [-5.83, 1.33, 34.77], [-10.63, -5.43, 34.04], [-2.11, -0.34, 34.07], [-4.32, 2.93, 33.93], [-6.42, 3.74, 33.22], [-11.13, -5.21, 31.68], [-5.26, -10.11, 30.99], [-4.86, 0.9, 30.85], [-6.91, 3.96, 30.9], [-1.05, -0.95, 30.11], [-5.56, -9.93, 28.64], [-3.68, 2.16, 27.87], [-7.01, 1.69, 28.07], [-1.48, -0.75, 27.79], [-3.58, -0.06, 27.44], [-6.03, -7.18, 37.82], [-8.13, -6.41, 37.05], [-10.31, -3.34, 37.13], [-4.52, -5.59, 37.13], [-6.6, -4.82, 36.31], [-8.5, -6.25, 34.77], [-9.3, -1.64, 34.04], [-4.78, -7.92, 34.07], [-6.98, -4.66, 33.93], [-9.09, -3.85, 33.22], [-9.78, -1.43, 31.73], [-3.91, -6.27, 30.97], [-7.37, -6.43, 30.77], [-9.61, -3.6, 30.88], [-3.78, -8.47, 30.21], [-4.38, -5.95, 28.46], [-6.5, -5.29, 27.63], [-10.09, -6.81, 27.31], [-4.12, -8.24, 27.88], [-6.14, -7.56, 26.67]], "relaxed_positions_A": [[-8.01, -6.11, 7.56], [-6.0, -1.75, 6.98], [-6.0, -2.87, 9.07], [-8.0, -4.16, 9.12], [-8.0, -5.71, 11.16], [-6.0, -1.58, 11.11], [-6.0, -2.84, 13.13], [-8.0, -4.14, 13.13], [-8.0, -5.69, 15.13], [-6.0, -1.55, 15.13], [-6.0, -2.84, 17.13], [-8.0, -4.14, 17.13], [-8.0, -5.69, 19.13], [-6.0, -1.55, 19.13], [-5.99, -2.81, 21.18], [-7.97, -4.13, 21.1], [-8.01, -5.74, 23.04], [-5.99, -1.61, 23.3], [-5.97, -3.26, 25.09], [-8.01, -4.48, 25.17], [-8.01, -0.42, 7.56], [-6.0, 3.94, 6.98], [-6.0, 2.82, 9.07], [-8.0, 1.53, 9.12], [-8.0, -0.02, 11.16], [-6.0, 4.11, 11.11], [-6.0, 2.84, 13.13], [-8.0, 1.55, 13.13], [-8.0, 0.0, 15.13], [-6.0, 4.14, 15.13], [-6.0, 2.84, 17.13], [-8.0, 1.55, 17.13], [-8.0, 0.0, 19.13], [-6.0, 4.14, 19.13], [-6.05, 2.83, 21.11], [-8.02, 1.48, 21.22], [-8.0, -0.04, 23.34], [-6.1, 4.24, 22.99], [-6.07, 3.05, 25.01], [-8.07, 1.7, 25.34], [-4.01, -6.11, 7.56], [-2.0, -1.75, 6.98], [-2.0, -2.87, 9.07], [-4.0, -4.16, 9.12], [-4.0, -5.71, 11.16], [-2.0, -1.58, 11.11], [-2.0, -2.84, 13.13], [-4.0, -4.14, 13.13], [-4.0, -5.69, 15.13], [-2.0, -1.55, 15.13], [-2.0, -2.84, 17.13], [-4.0, -4.14, 17.13], [-4.0, -5.69, 19.13], [-2.0, -1.55, 19.13], [-1.98, -2.84, 21.09], [-3.98, -4.12, 21.12], [-3.89, -5.83, 22.98], [-2.02, -1.4, 23.02], [-2.05, -3.2, 24.45], [-3.88, -4.43, 25.08], [-4.01, -0.42, 7.56], [-6.0, -7.44, 6.98], [-6.0, -8.56, 9.07], [-4.0, 1.53, 9.12], [-4.0, -0.02, 11.16], [-6.0, -7.27, 11.11], [-6.0, -8.53, 13.13], [-4.0, 1.55, 13.13], [-4.0, 0.0, 15.13], [-6.0, -7.24, 15.13], [-6.0, -8.53, 17.13], [-4.0, 1.55, 17.13], [-4.0, 0.0, 19.13], [-6.0, -7.24, 19.13], [-6.02, -8.56, 21.1], [-4.04, 1.53, 21.13], [-4.1, 0.06, 23.21], [-5.97, -7.21, 23.02], [-6.05, -8.38, 25.05], [-4.09, 1.79, 25.01], [-8.01, 5.27, 7.56], [-10.0, -1.75, 6.98], [-10.0, -2.87, 9.07], [-4.0, -9.85, 9.12], [-8.0, 5.67, 11.16], [-10.0, -1.58, 11.11], [-10.0, -2.84, 13.13], [-4.0, -9.83, 13.13], [0.0, 0.0, 15.13], [-10.0, -1.55, 15.13], [-10.0, -2.84, 17.13], [-4.0, -9.83, 17.13], [0.0, 0.0, 19.13], [-10.0, -1.55, 19.13], [-9.96, -2.85, 21.12], [-4.0, -9.8, 21.12], [-4.0, -11.2, 23.22], [-9.91, -1.68, 23.19], [-9.84, -3.01, 25.22], [-4.07, -9.82, 25.35], [-4.73, -3.4, 37.87], [-6.83, -2.63, 37.1], [-9.02, 0.44, 37.17], [-3.22, -1.81, 37.17], [-5.3, -1.04, 36.35], [-7.2, -2.47, 34.82], [-8.0, 2.14, 34.09], [-3.48, -4.14, 34.11], [-5.68, -0.88, 33.98], [-7.79, -0.07, 33.27], [-8.46, 2.35, 31.73], [-2.56, -2.57, 30.97], [-6.15, -3.45, 30.87], [-8.27, 0.12, 30.97], [-2.36, -4.76, 30.2], [-2.97, -2.5, 28.58], [-5.17, -1.45, 28.15], [-8.84, -1.97, 27.79], [-2.57, -4.66, 27.82], [-5.72, -3.17, 26.86], [-3.4, 0.39, 37.87], [-5.49, 1.16, 37.1], [-7.68, 4.23, 37.17], [-5.89, -9.39, 37.17], [-3.97, 2.75, 36.35], [-5.86, 1.32, 34.82], [-10.67, -5.44, 34.09], [-2.15, -0.35, 34.11], [-4.35, 2.91, 33.98], [-6.46, 3.72, 33.27], [-11.13, -5.23, 31.69], [-5.27, -10.13, 31.0], [-4.85, 0.89, 30.89], [-6.93, 3.93, 30.94], [-1.06, -0.96, 30.13], [-5.58, -9.94, 28.65], [-3.68, 2.13, 27.84], [-6.97, 1.63, 28.11], [-1.47, -0.77, 27.8], [-3.58, -0.1, 27.42], [-6.06, -7.19, 37.87], [-8.16, -6.43, 37.1], [-10.35, -3.35, 37.17], [-4.55, -5.6, 37.17], [-6.64, -4.83, 36.35], [-8.53, -6.26, 34.82], [-9.33, -1.65, 34.09], [-4.81, -7.94, 34.11], [-7.02, -4.67, 33.98], [-9.12, -3.86, 33.27], [-9.8, -1.45, 31.76], [-3.92, -6.29, 30.98], [-7.38, -6.44, 30.82], [-9.62, -3.61, 30.93], [-3.79, -8.49, 30.22], [-4.38, -5.98, 28.47], [-6.52, -5.32, 27.64], [-10.04, -6.81, 27.4], [-4.11, -8.27, 27.87], [-6.14, -7.56, 26.67]], "largest_force_eV_per_A": 0.037}, "run_times": ["structure search with the learned potential PET-MAD and D3 (160 atoms): 470 s on 16 vCPUs (AMD EPYC).", "r²SCAN+rVV10 potentials and edges of a bulk crystal in our DFT code (4 atoms): 5 s on 16 vCPUs (AMD EPYC).", "HSE06 band edges of a bulk crystal in our DFT code (4 atoms): 7 s on 16 vCPUs (AMD EPYC).", "r²SCAN+rVV10 relaxation of a slab in our DFT code, 5 runs (60 to 160 atoms): 36 to 384 s each on 16 vCPUs (AMD EPYC).", "r²SCAN+rVV10 single point of a slab in our DFT code, 2 runs (160 atoms): 288 to 390 s each on 60 vCPUs (Intel Xeon).", "r²SCAN+rVV10 single point of a slab in our DFT code, 3 runs (60 to 100 atoms): 87 to 130 s each on 16 vCPUs (AMD EPYC, Intel Xeon)."]}